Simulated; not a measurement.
{"formula": "La6TcBr10", "space_group": "P-1", "property": "altermagnetism and spin splitting", "method": {"name": "r²SCAN+rVV10", "program": "dft", "known_error": "Its classing of a given order agreed with a second analysis for all 137 antiferromagnets in our tests, so it is as sure as the calculated order and structure."}, "notes": ["The remaining notes are on the crystal's structure and ground state.", "r²SCAN+rVV10 can choose the wrong magnetic order, or give one to a crystal that really has none."], "caution": "The crystal's structure or ground state is in some doubt; see the notes after the results.", "structure": {"cell": {"a": 7.716, "b": 9.513, "c": 9.613, "alpha": 111.59, "beta": 108.01, "gamma": 97.4}, "sites": [["La", "2i", 0.0111, 0.8871, 0.6851], ["La", "2i", 0.1286, 0.7521, 0.0443], ["La", "2i", 0.3783, 0.1982, 0.1527], ["Tc", "1a", 0, 0, 0], ["Br", "2i", 0.1024, 0.8365, 0.3724], ["Br", "2i", 0.1822, 0.6247, 0.723], ["Br", "2i", 0.266, 0.4593, 0.0727], ["Br", "2i", 0.3935, 0.291, 0.4865], ["Br", "2i", 0.4426, 0.0761, 0.8233]], "relaxed_in": "r²SCAN+rVV10", "starting_structure": "a guess, made by putting other elements into another crystal's structure, and relaxing or resizing it with learned potentials"}, "values": {"is_altermagnet": false, "largest_spin_moment_within_a_sphere_μB": 0.22}, "ground_state": {"method": "r²SCAN+rVV10", "program": "dft", "energy_above_hull_meV_per_atom": 0, "magnetic_order": "antiferromagnetic"}, "notes_on_the_results": {"notes": ["In the calculated order, spins are opposed in all of the La2–Tc pairs at 2.79 Å and in all of the La1–Tc pairs at 2.85 Å. An element's sites are numbered as they come in the structure. The real crystal's pattern can be another.", "It isn't an altermagnet, since a translation takes one spin's atoms to the other's, which makes the two spins' bands the same at every k-point. None of the orders that were searched is one.", "The remaining notes are on the crystal's structure and ground state.", "Where a spin is spread over several atoms, as here, the gap in r²SCAN+rVV10 was typically about half of HSE06's in our tests."]}}